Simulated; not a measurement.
{"formula": "IrPd3Sn4", "space_group": "Pm", "property": "plasma frequency and Fermi velocity", "method": {"name": "r²SCAN", "program": "The DFT code and BoltzTraP2 26.3.1", "known_error": "In our tests on 28 metals, its plasma frequencies missed the measured ones by 13% in the median and were mostly too high, most of all in the magnets Fe and FeSn, at 1.7 and 2.6 times the measured."}, "notes": ["BoltzTraP2 interpolated the bands from 364 irreducible k-points. The sums over the Fermi surface are at 300 K, without spin–orbit coupling. The plasma frequency is Drude's, unscreened. All electrons are taken to have one mean free path λ, which isn't calculated. Correlations that make electrons heavier are left out."], "structure": {"cell": {"a": 6.067, "b": 3.893, "c": 6.519, "beta": 90.03}, "sites": [["Ir", "1a", 0, 0, 0], ["Pd", "1a", 0.4962, 0, 0.1142], ["Pd", "1b", 0.014, 0.5, 0.6121], ["Pd", "1b", 0.5138, 0.5, 0.4999], ["Sn", "1a", 0.3115, 0, 0.7199], ["Sn", "1a", 0.8172, 0, 0.3894], ["Sn", "1b", 0.1936, 0.5, 0.2147], ["Sn", "1b", 0.7086, 0.5, 0.8994]], "relaxed_in": "r²SCAN", "starting_structure": "a guess, made by putting other elements into another crystal's structure, and relaxing or resizing it with learned potentials"}, "values": {"plasma_frequency_eV": 3.93, "rms_fermi_velocity_1e5_m_per_s": 6.62, "resistivity_times_mean_free_path_1e-16_ohm_m2": 22.4, "lowest_plasma_frequency_eV": 2.89, "highest_plasma_frequency_eV": 4.55, "resistivity_times_mean_free_path_along_best_axis_1e-16_ohm_m2": 18.3, "resistivity_times_mean_free_path_along_worst_axis_1e-16_ohm_m2": 36.5}, "ground_state": {"method": "r²SCAN", "program": "dft", "energy_above_hull_meV_per_atom": 2, "magnetic_order": "none"}, "notes_on_the_results": {"notes": ["The plasma frequency is 4.55 eV along b, 4.15 along a and 2.89 along c, with a root mean square of 3.93. On their own k-mesh, these sums have 0.26 states per eV and atom at the Fermi level.", "The resistivity times λ is 18.3 × 10⁻¹⁶ Ω m² along b, 19.4 at 2° from the normal to the bc plane and 36.5 at 2° from c, with a harmonic mean of 22.4."]}, "run_times": {"this_property": ["r²SCAN single point with band energies, 3 runs (8 atoms, 294 k-points): from 19 s (bands at 364 k-points) to 25 s (bands at 320 k-points) on 16 vCPUs (AMD EPYC), summing to 64 s.", "BoltzTraP2, band interpolation and Boltzmann transport, 2 runs (8 atoms, 6 bands): 7 s (140 irreducible k-points) and 8 s (364 irreducible k-points) on 4 vCPUs (AMD EPYC).", "Together these used 18 vCPU-minutes."]}}